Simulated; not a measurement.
{"subject": "Segregation of S to the Σ5 (310)[001] symmetric tilt boundary of Ir (fcc)", "series": ["Guests at the Σ5 (310)[001] symmetric tilt boundary of Ir (fcc), in which the guest changes", "S at the grain boundaries of Ir (fcc), in which the boundary changes", "S at the Σ5 (310)[001] symmetric tilt boundary of fcc metals, in which the host changes"], "method": "Plane-wave PAW r²SCAN, at a cutoff of 570 eV, with no spin–orbit coupling, zero-point energy or entropy. The periodic cell has 176 sites and one guest for every 0.94 nm² of the boundary, 9.8 Å from its images. Its size is fixed, and its second boundary, whose atoms are held, is 13.8 Å away. The learned potential PET-MAD proposed forms at the boundary from 52 starts. r²SCAN relaxed 6 of those forms, mostly the likeliest to be lowest. The perfect crystal, in a cell of 108 sites, was searched likewise. The starts had the guest both on sites and in holes, and an atom that it replaces goes to the perfect crystal. A guest beside a vacancy wasn't tried, and a large one may lie lower there. Relaxations ran to 0.015 eV/Å, looser than the program's default, on 4 k-points with a Gaussian smearing of 0.25 eV. Each energy is a single point on 23 k-points, at a smearing of 0.15 eV, with a search for lower electronic states, extrapolated to no smearing. In those the program solves a few k-points and interpolates to the rest, which isn't its default, and the search's trials take a coarser mesh. The other cells' meshes are about as dense. The other methods are such single points on r²SCAN's lowest structures, scaled to their own volume of Ir: PBEsol (330 eV, lengths × 0.9959) and RPBE (330 eV, lengths × 1.011). Neighbours are an element's atoms up to 1.25 times as far as its nearest. A segregation energy is a form's energy less that of the guest's lowest form in the perfect crystal, so a negative one means that the boundary binds it. Whether the guest would dissolve or precipitate isn't tested.", "known_errors": "In our tests on 14 cases in metals, twice the area moved the lowest segregation energy by 0.04 eV on average (6% of the mean size, and at most 0.20 eV), and the change in the work of separation by 0.05 eV on average (5% of the mean size, and at most 0.39 eV). Harder searches on other potentials found a form over 0.05 eV lower, in the bulk or at the boundary, in none of 40 random cases, and on the faces in 1 of 40.", "lab_check": "This sort missed its lab check, of segregation energies in metals. Differences between guests' enthalpies in one metal were off by 0.43 eV, or 139% of their measured size. The median of three of our higher-energy boundaries stood for a polycrystal. Ours is the lowest site's energy at 0 K, while a measurement is made hot, and averages over many sites.", "clean_boundary": {"method": "r²SCAN", "crystal": "fcc", "sigma": 5, "disorientation_deg": 36.87, "energy_J_m2": 1.66, "excess_volume_A": 0.41, "work_of_separation_J_m2": 5.01, "roomiest_hole_radius_A": 2.13, "roomiest_hole_radius_in_the_bulk_A": 1.92, "repeat_in_coincidence_cells": 1, "found_by": "A search of 1,660 trials on interatomic potentials, ranked by the learned PET-MAD, varied the grains' slide, the boundary's number of atoms and its repeat, at the crystal's composition. r²SCAN relaxed the lowest candidates, and this is the lowest of those that ended soundly, or the simplest that ties with it."}, "in_the_perfect_crystal": [{"form": "in place of Ir", "r²SCAN": {"site_without_the_guest": {"neighbours": "12 Ir at a mean 2.72 Å", "Voronoi_volume_A3": 14.2}, "guest_off_that_site_A": 0.62, "guest_to_neighbours_A": {"Ir": [2.34, 2.34, 2.34, 2.35, 2.83, 2.83, 2.83, 2.83]}, "guest_Voronoi_volume_A3": 14.2, "largest_move_of_the_host_A": 0.05, "guest_Bader_charge_e": -0.19}}], "at_the_boundary": [{"form": "interstitial, 0.7 Å from the plane", "such_places_per_nm2": 8.56, "r²SCAN": {"nearest_site_of_the_clean_cell_A": 1.54, "guest_to_neighbours_A": {"Ir": [2.26, 2.29, 2.29, 2.32, 2.48, 2.48]}, "guest_Voronoi_volume_A3": 12.9, "largest_move_of_the_host_A": 1.35, "guest_Bader_charge_e": -0.29, "segregation_energy_eV": -2.06}}, {"form": "interstitial, 0.4 Å from the plane", "such_places_per_nm2": 8.56, "r²SCAN": {"nearest_site_of_the_clean_cell_A": 1.73, "guest_to_neighbours_A": {"Ir": [2.17, 2.22, 2.22, 2.22, 2.24]}, "guest_Voronoi_volume_A3": 12.7, "largest_move_of_the_host_A": 0.5, "guest_Bader_charge_e": -0.22, "segregation_energy_eV": -1.61}}, {"form": "interstitial, 0.8 Å from the plane", "such_places_per_nm2": 8.56, "r²SCAN": {"nearest_site_of_the_clean_cell_A": 2.08, "guest_to_neighbours_A": {"Ir": [2.17, 2.22, 2.28, 2.28, 2.32, 2.65, 2.65]}, "guest_Voronoi_volume_A3": 11.5, "largest_move_of_the_host_A": 0.17, "guest_Bader_charge_e": -0.29, "segregation_energy_eV": -1.58}}, {"form": "in place of Ir, 0.3 Å from the plane", "such_places_per_nm2": 8.56, "r²SCAN": {"site_without_the_guest": {"neighbours": "9 Ir at a mean 2.68 Å", "Voronoi_volume_A3": 15.4}, "guest_off_that_site_A": 0.92, "guest_to_neighbours_A": {"Ir": [2.25, 2.29, 2.29, 2.4]}, "guest_Voronoi_volume_A3": 15.8, "largest_move_of_the_host_A": 0.14, "guest_Bader_charge_e": -0.27, "segregation_energy_eV": -1.57}}, {"form": "in place of Ir, 0.8 Å from the plane (the roomiest site)", "such_places_per_nm2": 8.56, "r²SCAN": {"site_without_the_guest": {"neighbours": "10 Ir at a mean 2.75 Å", "Voronoi_volume_A3": 16.6}, "guest_off_that_site_A": 0.79, "guest_to_neighbours_A": {"Ir": [2.28, 2.34, 2.38, 2.49]}, "guest_Voronoi_volume_A3": 17.0, "largest_move_of_the_host_A": 0.12, "guest_Bader_charge_e": -0.2, "segregation_energy_eV": -1.49}}, {"form": "near a site of Ir, whose atom it has pushed into a hole, 1.9 Å from the plane", "such_places_per_nm2": 8.56, "r²SCAN": {"site_without_the_guest": {"neighbours": "10 Ir at a mean 2.75 Å", "Voronoi_volume_A3": 16.6}, "guest_off_that_site_A": 0.88, "guest_to_neighbours_A": {"Ir": [2.16, 2.25, 2.26, 2.26, 2.34]}, "guest_Voronoi_volume_A3": 12.9, "largest_move_of_the_host_but_for_the_pushed_atom_A": 0.22, "guest_Bader_charge_e": -0.26, "segregation_energy_eV": -1.36}}], "lowest_form": {"segregation_energy_eV": {"r²SCAN": -2.06, "PBEsol": -2.04, "RPBE": -1.8}, "agreement": "The methods agree on the sign. In r²SCAN, PBEsol and RPBE the boundary binds the guest. They span 0.26 eV, or 13% of the largest."}, "cohesion": {"method": "The cell is parted at the weakest cut that was found for the clean boundary (others may be as weak) by 13 Å of vacuum, with a dipole correction, and relaxed. The change in the work of separation is the guest's energy on the faces less that in its lowest form at the boundary (Rice and Wang's measure), so a positive one strengthens it and a negative one embrittles it. This is ideal brittle parting, with no plasticity, and it matters only as far as the guest gathers there. r²SCAN relaxed 3 of the potential's forms on the faces.", "lab_check": "This sort passed its lab check, of the sign of a guest's effect on cohesion in metals. Most of those measurements are loose, and the size of the change is unchecked.", "with_the_guest_in_its_lowest_form_on_or_just_under_either_face": {"form": "added, 1.4 Å beyond the outermost plane of a face", "r²SCAN": {"guest_to_neighbours_A": {"Ir": [2.31, 2.33, 2.33]}, "largest_move_of_the_host_A": 0.08, "guest_Bader_charge_e": -0.34, "change_in_work_function_eV": 0.09, "segregation_energy_eV": -5.62}, "change_in_work_of_separation_eV_per_guest": {"r²SCAN": -3.56, "PBEsol": -3.37, "RPBE": -3.41}, "at_this_coverage": {"r²SCAN": {"J_m2": -0.61, "percent_of_the_clean_work": -12.2}}, "agreement": "The methods agree on the sign. In r²SCAN, PBEsol and RPBE it lowers the work of separation of the boundary. They span 0.19 eV, or 5% of the largest."}, "with_the_guest_left_where_that_cut_finds_it": "the same form"}, "structure": {"about": "The lowest form at the boundary, relaxed in r²SCAN, in Å, from the guest outwards. The boundary is normal to z.", "cell": [[7.69, 6.079, 0.0], [-7.69, 6.079, 0.0], [0.0, 0.0, 27.56]], "atoms": "S 0.00 0.00 0.00; Ir 0.00 -2.13 -0.75; Ir -1.92 0.35 1.20; Ir 1.92 0.35 1.19; Ir 0.00 1.57 -1.70; Ir -2.08 -0.37 -1.30; Ir 2.08 -0.37 -1.30; Ir 0.00 2.23 1.74; Ir 0.00 -0.26 2.97; Ir 0.00 -0.85 -3.08; Ir -1.94 2.71 -0.06; Ir 1.95 2.71 -0.06; Ir 1.91 -2.11 2.27; Ir -1.91 -2.11 2.27; Ir -2.04 -3.54 -0.07; Ir 2.05 -3.54 -0.07; Ir -3.83 -1.50 0.47; Ir 3.84 -1.50 0.47; Ir 1.94 -2.72 -2.47; Ir -1.94 -2.72 -2.48; Ir -1.93 0.93 -3.64; Ir 1.93 0.93 -3.64; Ir 0.00 -3.90 1.65; Ir -1.91 1.55 3.58; Ir 1.92 1.55 3.58; Ir -3.85 1.55 -1.81; Ir 3.85 1.55 -1.81; Ir -1.92 3.35 -2.49; Ir 1.92 3.35 -2.49; Ir 0.00 4.62 0.46; Ir -3.83 2.17 1.71; Ir 3.83 2.17 1.71; Ir -3.84 -0.27 2.91; Ir 3.84 -0.27 2.91; Ir 0.00 -2.71 4.08; Ir 0.00 -4.59 -1.75; Ir -1.93 3.96 2.30; Ir 1.93 3.96 2.30; Ir -3.88 -0.89 -3.04; Ir 3.88 -0.89 -3.04; Ir 0.00 2.75 -4.24; Ir -1.92 -0.89 4.72; Ir 1.92 -0.89 4.72; Ir 0.00 3.38 4.14; Ir 0.00 -3.31 -4.24; Ir -1.92 -1.49 -4.87; Ir 1.93 -1.49 -4.88; Ir 0.00 0.94 5.37; Ir 0.00 0.32 -5.47; Ir -5.75 0.29 1.18; Ir 5.75 0.29 1.18; Ir -5.77 -0.40 -1.25; Ir 5.78 -0.40 -1.25; Ir 0.00 5.17 -3.01; Ir -1.91 -4.52 3.53; Ir 1.92 -4.52 3.53; Ir -3.84 -2.71 4.12; Ir 3.84 -2.71 4.12; Ir -3.84 2.76 -4.23; Ir 3.85 2.76 -4.23; Ir 0.00 5.81 2.90; Ir -3.85 0.93 5.33; Ir 3.85 0.93 5.33; Ir -3.85 0.32 -5.45; Ir 3.86 0.32 -5.45; Ir 0.00 -1.52 6.53; Ir -1.91 2.15 -6.06; Ir 1.91 2.15 -6.06; Ir -1.94 2.78 5.96; Ir 1.94 2.78 5.96; Ir -5.78 0.91 -3.60; Ir 5.78 0.91 -3.60; Ir 0.00 -2.12 -6.66; Ir -1.92 -3.31 5.96; Ir 1.93 -3.31 5.96; Ir 0.00 -5.14 5.33; Ir -1.92 0.33 7.16; Ir 1.93 0.33 7.16; Ir -1.92 -3.93 -6.04; Ir 1.92 -3.93 -6.04; Ir -5.77 -0.88 4.73; Ir 5.77 -0.88 4.73; Ir -1.92 -0.27 -7.29; Ir 1.93 -0.27 -7.29; Ir -5.77 -1.50 -4.87; Ir 5.78 -1.50 -4.87; Ir -3.84 -1.51 6.54; Ir 3.85 -1.51 6.54; Ir 0.00 3.97 -6.68; Ir 0.00 -5.77 -5.44; Ir -3.84 -2.12 -6.66; Ir 0.00 4.57 6.54; Ir 3.85 -2.12 -6.66; Ir 0.00 1.53 -7.88; Ir 0.00 2.15 7.77; Ir 0.01 -3.93 7.77; Ir -1.92 -2.10 8.37; Ir 1.93 -2.10 8.37; Ir -3.84 1.53 -7.86; Ir 3.85 1.53 -7.86; Ir -3.84 2.15 7.77; Ir 3.85 2.15 7.77; Ir 0.00 -0.29 8.94; Ir 0.00 -4.56 -7.85; Ir -1.92 -2.72 -8.48; Ir 1.93 -2.72 -8.48; Ir 0.00 -0.90 -9.10; Ir -5.77 0.33 7.16; Ir 5.77 0.33 7.16; Ir -5.76 -0.27 -7.28; Ir 5.77 -0.27 -7.28; Ir -1.92 3.37 -8.49; Ir 1.93 3.37 -8.49; Ir -1.91 3.98 8.38; Ir 1.92 3.98 8.38; Ir -3.84 -0.29 8.94; Ir 3.85 -0.29 8.94; Ir -1.92 1.52 9.59; Ir 1.93 1.52 9.59; Ir -3.84 -0.89 -9.10; Ir 3.85 -0.89 -9.10; Ir -1.92 0.94 -9.70; Ir 1.93 0.94 -9.70; Ir 0.01 5.18 -9.10; Ir 0.01 -2.70 10.21; Ir 0.00 2.75 -10.28; Ir 0.00 5.79 8.95; Ir 0.01 3.37 10.21; Ir -1.92 -4.55 9.59; Ir 1.93 -4.55 9.59; Ir 0.00 -3.33 -10.26; Ir -1.92 -0.91 10.81; Ir 1.93 -0.91 10.81; Ir -1.92 -1.52 -10.91; Ir 1.93 -1.52 -10.91; Ir -3.84 -2.70 10.21; Ir 3.85 -2.70 10.21; Ir -3.84 2.75 -10.27; Ir 3.85 2.75 -10.27; Ir -5.76 0.93 -9.70; Ir 5.77 0.94 -9.70; Ir 0.01 0.94 11.31; Ir 0.01 0.33 -11.54; Ir -3.84 0.94 11.31; Ir 3.85 0.94 11.31; Ir -3.84 0.34 -11.54; Ir 3.85 0.34 -11.54; Ir -5.76 -0.91 10.81; Ir 5.77 -0.91 10.81; Ir 0.01 -5.14 11.31; Ir -5.76 -1.51 -10.92; Ir 5.77 -1.51 -10.92; Ir -1.92 2.13 -12.14; Ir 1.93 2.13 -12.14; Ir -1.92 2.75 12.03; Ir 1.93 2.75 12.03; Ir 0.01 -1.40 12.53; Ir -1.92 -3.33 12.03; Ir 1.93 -3.33 12.03; Ir 0.01 -2.10 -12.63; Ir 0.01 -5.75 -11.53; Ir -1.91 -3.95 -12.13; Ir 1.93 -3.95 -12.13; Ir -3.84 -1.40 12.53; Ir 3.85 -1.40 12.53; Ir 0.01 3.98 -12.63; Ir -3.84 -2.10 -12.63; Ir 0.01 4.68 12.53; Ir 3.85 -2.10 -12.63; Ir -1.92 -0.29 -13.35; Ir 1.93 -0.29 -13.35; Ir 0.01 1.64 13.71; Ir -3.84 1.64 13.71; Ir 3.85 1.64 13.71; Ir 0.01 -4.44 13.71; Ir -5.76 -0.29 -13.35; Ir 5.77 -0.29 -13.35"}, "run_times": ["relaxations with the learned potential PET-MAD, which propose the guest's sites, 3 runs (108 to 176 atoms): 92 to 359 s each on 16 vCPUs (AMD EPYC).", "r²SCAN relaxation, 4 runs (108 to 109 atoms): 135 to 284 s each on 8 vCPUs (AMD EPYC).", "r²SCAN single point, with a search for lower electronic states, in the DFT code (108 atoms): 302 s on 16 vCPUs (AMD EPYC).", "r²SCAN single point, with a search for lower electronic states, in the DFT code (108 atoms): 52 s on one H100.", "PBEsol stresses of the perfect crystal, for its lattice, in the DFT code (1 atoms): 5 s on 16 vCPUs (AMD EPYC).", "PBEsol single point, with a search for lower electronic states, in the DFT code, 2 runs (108 atoms): 139 to 240 s each on 8 vCPUs (AMD EPYC).", "RPBE stresses of the perfect crystal, for its lattice, in the DFT code (1 atoms): 5 s on 16 vCPUs (AMD EPYC).", "RPBE single point, with a search for lower electronic states, in the DFT code, 2 runs (108 atoms): 145 to 187 s each on 8 vCPUs (AMD EPYC).", "r²SCAN relaxation (176 atoms): 16 s on one H100.", "r²SCAN relaxation, 6 runs (176 to 177 atoms): 554 to 736 s each on 16 vCPUs (AMD EPYC, Intel Xeon).", "r²SCAN relaxation, 7 runs (176 to 177 atoms): 16 to 29 s each on one H200.", "r²SCAN single point, with a search for lower electronic states, in the DFT code, 9 runs (176 to 177 atoms): 61 to 105 s each on one H200.", "PBEsol single point, with a search for lower electronic states, in the DFT code, 3 runs (176 to 177 atoms): 29 to 34 s each on one H200.", "RPBE single point, with a search for lower electronic states, in the DFT code, 3 runs (176 to 177 atoms): 31 to 42 s each on one H200.", "PBEsol single point, with a search for lower electronic states, in the DFT code (176 atoms): 856 s on 16 vCPUs (AMD EPYC).", "RPBE single point, with a search for lower electronic states, in the DFT code (176 atoms): 926 s on 16 vCPUs (AMD EPYC)."]}